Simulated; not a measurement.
{"title": "Ordered monolayers of R–NH₂ (R = butyl) on bare MgO(100)", "method": "Plane-wave PAW DFT in VASP 6.6.1, at 0 K with no vibrations. rev-vdW-DF2 relaxed the structures, and r²SCAN+rVV10, optB88-vdW and BEEF-vdW are single points on those. The three vdW-DFs use VASP's recommended PAW datasets at 500 eV, and r²SCAN+rVV10 harder ones at 600 eV. The single points have real-space projectors, a dipole correction and on a metal a finer mesh of k-points than the relaxations. Smearing is Gaussian, of 0.15 eV on a metal and otherwise 0.03, and energies are extrapolated to none. At each density, rigid molecules with extended chains were packed from random starts, the learned potential PET-MAD-S with D3 relaxed and varied the best of those, and DFT relaxed the lowest few. The free molecule is the lowest of up to four conformers, with its chain extended. A second search on the potential began from the lowest arrangements of the heads and their protons that it had found with ethyl tails. Where a layer seemed to lie too high it had a further start, which was built from a like layer with another tail or on a like face, or came from a longer search on the potential.", "known_errors": "This kind of calculation missed our marks against measured monolayers, each of which was compared at its measured density, or else at the one with the lowest energy per molecule. For 33 layers the change of work function was off by 0.5 to 0.6 eV (69 to 87%, by the functional), mostly too negative, which is about as poor as guessing one value. Only 8 of those were measured from a clean face, and there rev-vdW-DF2 was off by 0.4 eV (56%). The tilts of 22 were off by 23° (109%), mostly too large. The thicknesses of 13 were off by 18%, and the densities of 18 by 19%, both mostly too small. The energies are unchecked. A second, harder search of 55 random layers found a packing over 0.1 eV lower for 3 of them, by up to 0.3 eV (16%). It moved their changes of work function, which depend strongly on the packing, by about 0.14 eV (12%) on average, and by up to 1.6 eV. Finer k-points moved 16 layers' energies by at most 0.02 eV (0.3% on average). The layer is a perfect crystal with at most three molecules in its cell, on a flat face. So small a cell can space the heads unevenly, which overstates a layer's crowding. A real layer has disordered chains, domains and pinholes, and may rebuild the face, as thiolates do on Cu, Ag and Au by binding adatoms. The search started from the stated form of the head, with acidic protons free to move, so another form may be lower. No barrier to forming the layer, or to its falling apart, was calculated. The energies leave out the entropy that a gas loses on binding, and any solvent, so they don't by themselves say which density forms. ", "face": {"name": "bare MgO(100)", "made": "The slab was cut from the bulk crystal, with 3 planes, of which the lowest is held. Its back is bare and relaxed. It keeps the lattice constants of r²SCAN+rVV10, and was relaxed again in each layer's own cell."}, "molecule": {"formula": "C₄H₁₁N", "smiles": "NCCCC", "R": "butyl"}, "equation": "R–NH₂ → RNH₂*", "notation": "* marks what is on the face, and a negative energy is downhill from the clean face and the gas. A tilt is from the face's normal, and the thickness runs from the clean face's highest atom to each molecule's highest, both other than H, and is averaged over the cell's molecules. The change of work function is that of the vacuum level over the face, against that under the slab. It leaves out band bending.", "layers": [{"molecules_per_nm²": 4.55, "area_per_molecule_Å²": 22.0, "molecules_in_the_cell": 2, "k_points": "3×3", "energy_of_the_equation_per_molecule_eV": {"rev-vdW-DF2": -0.87, "r²SCAN+rVV10": -0.95, "optB88-vdW": -1.07, "BEEF-vdW": -0.65}, "energy_per_area_in_rev-vdW-DF2_eV_per_nm²": -4.0, "change_of_work_function_eV": {"rev-vdW-DF2": -1.53, "r²SCAN+rVV10": -1.54, "optB88-vdW": -1.55, "BEEF-vdW": -1.52}, "tilt_of_each_tail_degrees": [40, 40], "thickness_Å": 6.2, "gauche_bonds_within_the_cell's_tails": 0, "each_molecule's_bonds_to_the_face_Å": ["N–Mg 2.33", "N–Mg 2.38"], "packings_relaxed_with_the_potential": 240, "DFT's_other_packings_above_it_eV_per_molecule": [0.02, 0.03]}, {"molecules_per_nm²": 3.79, "area_per_molecule_Å²": 26.4, "molecules_in_the_cell": 1, "k_points": "3×4", "energy_of_the_equation_per_molecule_eV": {"rev-vdW-DF2": -0.9, "r²SCAN+rVV10": -1.0, "optB88-vdW": -1.09, "BEEF-vdW": -0.66}, "energy_per_area_in_rev-vdW-DF2_eV_per_nm²": -3.4, "change_of_work_function_eV": {"rev-vdW-DF2": -1.29, "r²SCAN+rVV10": -1.3, "optB88-vdW": -1.3, "BEEF-vdW": -1.28}, "tilt_of_each_tail_degrees": [65], "thickness_Å": 4.9, "gauche_bonds_within_the_cell's_tails": 0, "each_molecule's_bonds_to_the_face_Å": ["N–Mg 2.30"], "packings_relaxed_with_the_potential": 191, "DFT's_other_packings_above_it_eV_per_molecule": [0.08, 0.08, 0.12]}, {"molecules_per_nm²": 3.25, "area_per_molecule_Å²": 30.8, "molecules_in_the_cell": 2, "k_points": "2×3", "energy_of_the_equation_per_molecule_eV": {"rev-vdW-DF2": -0.92, "r²SCAN+rVV10": -1.03, "optB88-vdW": -1.12, "BEEF-vdW": -0.65}, "energy_per_area_in_rev-vdW-DF2_eV_per_nm²": -3.0, "change_of_work_function_eV": {"rev-vdW-DF2": -1.1, "r²SCAN+rVV10": -1.1, "optB88-vdW": -1.11, "BEEF-vdW": -1.09}, "tilt_of_each_tail_degrees": [86, 65], "thickness_Å": 4.3, "gauche_bonds_within_the_cell's_tails": 0, "each_molecule's_bonds_to_the_face_Å": ["N–Mg 2.42", "N–Mg 2.29"], "packings_relaxed_with_the_potential": 239, "DFT's_other_packings_above_it_eV_per_molecule": [0.01, 0.04, 0.11]}], "between_the_densities": {"molecules_per_nm²_with_the_lowest_energy_per_molecule": {"rev-vdW-DF2": 3.25, "r²SCAN+rVV10": 3.25, "optB88-vdW": 3.25, "BEEF-vdW": 3.79}, "one_density_is_within_0.05_eV_of_the_lowest_in_every_method": true, "energy_of_each_added_molecule_eV": {"from 3.25 to 3.79 per nm²": {"rev-vdW-DF2": -0.7, "r²SCAN+rVV10": -0.8, "optB88-vdW": -0.9, "BEEF-vdW": -0.7}, "from 3.79 to 4.55 per nm²": {"rev-vdW-DF2": -0.7, "r²SCAN+rVV10": -0.7, "optB88-vdW": -1.0, "BEEF-vdW": -0.6}}, "note": "An added molecule's energy is a small difference between two layers, which magnifies their errors several times."}, "structure_of_one_layer": {"molecules_per_nm²": 4.55, "cell_Å": [[-5.933, 2.966, 0.0], [-2.966, -5.933, 0.0], [0.0, 0.0, 30.0]], "atoms_Å": ["Mg -5.95 -0.01 1.04 held", "O -4.47 -1.49 1.00 held", "Mg -4.47 -1.49 3.15", "O -5.95 -0.01 3.16", "Mg -5.97 -0.03 5.35", "O -4.47 -1.48 5.29", "Mg -0.02 -0.01 1.04 held", "O -4.47 1.48 1.00 held", "Mg -4.47 1.47 3.13", "O -0.02 -0.01 3.13", "Mg -0.03 0.00 5.18", "O -4.44 1.50 5.29", "Mg -2.98 -0.01 1.04 held", "O -1.50 -1.49 1.00 held", "Mg -1.51 -1.51 3.16", "O -2.99 -0.01 3.13", "Mg -2.98 -0.02 5.20", "O -1.49 -1.47 5.30", "Mg -5.95 -2.97 1.04 held", "O -4.47 -4.46 1.00 held", "Mg -4.46 -4.45 3.14", "O -5.96 -2.97 3.13", "Mg -5.94 -2.97 5.21", "O -4.49 -4.47 5.26", "Mg -2.98 -2.97 1.04 held", "O -7.43 -1.49 1.00 held", "Mg -7.43 -1.47 3.15", "O -2.98 -2.97 3.16", "Mg -3.01 -2.97 5.39", "O -7.43 -1.52 5.31", "N -2.85 -3.37 7.68", "C -3.77 -4.30 8.35", "C -3.21 -5.03 9.57", "C -4.21 -6.00 10.20", "C -3.66 -6.73 11.42", "H -1.95 -3.83 7.47", "H -2.64 -2.57 8.29", "H -4.10 -5.03 7.58", "H -4.68 -3.74 8.63", "H -2.30 -5.58 9.27", "H -2.89 -4.29 10.33", "H -4.53 -6.73 9.43", "H -5.13 -5.45 10.48", "H -2.74 -7.29 11.17", "H -3.40 -6.02 12.22", "H -4.39 -7.45 11.83", "N -5.58 0.56 7.62", "C -4.75 -0.04 8.66", "C -5.54 -1.01 9.53", "C -4.75 -1.58 10.70", "C -5.57 -2.54 11.56", "H -5.00 1.18 7.01", "H -6.33 1.13 8.03", "H -4.26 0.72 9.32", "H -3.93 -0.59 8.15", "H -6.44 -0.49 9.92", "H -5.92 -1.83 8.88", "H -4.37 -0.75 11.33", "H -3.85 -2.10 10.32", "H -6.43 -2.03 12.01", "H -5.97 -3.37 10.95", "H -4.97 -2.98 12.37"]}, "run_times": ["rev-vdW-DF2 relaxation of a molecule in VASP, with the learned potential PET-MAD-S choosing the steps, 2 runs (16 atoms): 189 to 276 s each on 32 vCPUs (AMD EPYC).", "single points of a molecule in VASP, in rev-vdW-DF2, optB88-vdW, BEEF-vdW (16 atoms): 224 s on 32 vCPUs (AMD EPYC).", "single points of a molecule in VASP, in r²SCAN+rVV10 (16 atoms): 197 s on 32 vCPUs (Intel Xeon).", "search over packings with the learned potential PET-MAD-S and D3, 12 runs (50 to 74 atoms): 201 to 460 s each on 32 vCPUs (AMD EPYC, Intel Xeon).", "rev-vdW-DF2 relaxation in VASP, with the learned potential PET-MAD-S choosing the steps, 7 runs (62 to 74 atoms): 193 to 346 s each on 32 vCPUs (AMD EPYC, Intel Xeon).", "rev-vdW-DF2 relaxation in VASP, with the learned potential PET-MAD-S choosing the steps, 11 runs (18 to 42 atoms): 142 to 394 s each on 16 vCPUs (AMD EPYC, Intel Xeon).", "single points in VASP, in rev-vdW-DF2, optB88-vdW, BEEF-vdW, 2 runs (62 to 74 atoms): 349 to 488 s each on 32 vCPUs (AMD EPYC).", "single points in VASP, in r²SCAN+rVV10, 6 runs (18 to 74 atoms): 148 to 278 s each on 32 vCPUs (AMD EPYC, Intel Xeon).", "single points in VASP, in rev-vdW-DF2, with spin, 2 runs (62 to 74 atoms): 194 to 259 s each on 32 vCPUs (AMD EPYC).", "single points in VASP, in rev-vdW-DF2, optB88-vdW, BEEF-vdW, 4 runs (18 to 42 atoms): 322 to 616 s each on 16 vCPUs (AMD EPYC, Intel Xeon).", "search over packings with the learned potential PET-MAD-S and D3, 6 runs (28 to 34 atoms): 98 to 267 s each on 16 vCPUs (AMD EPYC, Intel Xeon).", "single points in VASP, in rev-vdW-DF2, with spin (34 atoms): 314 s on 16 vCPUs (AMD EPYC)."]}